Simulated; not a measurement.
{"property": "cleavage with guests", "host": "TiN", "host_structure": "rock-salt", "plane": "(1 0 0)", "guest": "B on N sites", "coverage": "2.79 per nm², which is 1 in 4 of the plane's own cells", "series": ["The cleavage of rock-salt TiN on (1 0 0), with guests on N sites, 1 in 4 cells", "The cleavage of rock-salt TiN on (1 0 0), with B on N sites"], "definition": "The guests lie in an ordered sheet at the cut. The work of separation is the energy to part the crystal at a cut, per unit area, and so is the sum of the two new faces' energies. The rigid one moves the two sides apart with no atom relaxed, and the traction is its slope with the opening. The relaxed work's change for each guest is the guest's energy on the new face less that in the crystal, which is the segregation energy in Rice and Wang's theory of embrittlement. A negative one weakens the crystal. The number of guests is fixed, as in a fast fracture, and every cell is neutral. The relaxed work takes them from their lowest form in the crystal to their lowest on a face, and the rigid one parts the crystal as it has relaxed around them. The rigid values are those of one cut. The cut one layer further along, or one that leaves the guests on the other half, can be weaker. Other defects of the same atoms in the crystal, such as an interstitial guest beside a vacancy, weren't searched, and may be lower. The z axis is the plane's normal, so a slab's upper face is (1 0 0).", "method": "r²SCAN in VASP 6.6.1 (a patched build), on 48 sites that are 12.7 Å thick, in a cell of 5.98 × 5.98 Å, with about 12.5 Å of vacuum once they're apart. The learned potential PET-MAD ranked the plane's cuts, of which r²SCAN's lowest was taken, and searched the clean faces for a reconstruction in this cell. It then relaxed the guest from the faces' outermost N sites, and from each sort of N site in the crystal, in 22 relaxations. r²SCAN relaxed the lowest forms, and every value and structure here is DFT's. In the crystal the plane's lattice and the cell's lean were held, and its height relaxed on the coarser mesh, so the traction at no opening isn't quite zero. The guest was given no moment of its own in its relaxations. In the guest's relaxations, the host's own atoms were given moments only on a face whose clean form has some. Proposed forms in which a layer peels off were left out, since in a metastable crystal they begin another phase. So were clean faces on which the search's heat or hard shakes had put an atom on another element's site, or sunk one metal below another, which takes diffusion. The slab's middle, with 16 of its atoms, was held as in the crystal. The rest was relaxed on 16 k-points, and the energy is on 49 k-points, with Methfessel–Paxton smearing of 0.2 eV and, where its faces differ, a dipole correction. A relaxation had that only if the slab has a gap and its two vacuum levels differ by over 1 eV. The closed cell has the same points in the plane, and its cut was opened by lengthening its third vector, with fewer points along that as it opens, which can move the curve's tail by up to 3% of the work. All values are from plane waves to 600 eV and the PAW datasets Ti_sv_GW, N_GW_new and B_GW. Stresses were corrected for the basis's Pulay stress. Moments, parallel on each face, were tried on any d elements among the atoms that lose bonds, and then also on any C or N that loses about three or more. A magnetic state is given if it's over 4 meV lower, so where moments are just setting in, a traction can be too high by a few per cent of the peak. PBEsol, RPBE and r²SCAN+rVV10 repeated the key energies, and the traction at r²SCAN's peak, as single points on its structures, strained to their own lattices, but for r²SCAN+rVV10, which is on r²SCAN's. The other functionals had the starting moments of r²SCAN's magnetic states, and tried no others. Bader's charges are from critic2. Neighbours are listed out to 2.58 Å, or to 1.22 times the nearest one's distance if that is more, and gaps are those on the k-mesh. There is no spin–orbit coupling, zero-point motion or temperature.", "known_errors": "Values of this sort haven't been checked against measurements. In a few tests, a finer k-mesh, a thicker slab or single points in a second code, our DFT code, moved a guest's change in the relaxed work by about 0.01 eV, or under 1% of its cell's work. A harder search of 9 random cases moved none by over 0.01 eV. Those forms are included, but a face, or a guest on a site, may have a lower one too. The changes in the rigid work and the traction depend far more on the guest's form, and on how it lies to the cut: with N in AlN, two equally low forms give the first as 0.0 and −1.0 eV. ", "change_in_the_relaxed_work_eV_per_guest": {"r2SCAN": -0.03, "PBEsol": 0.05, "RPBE": 0.12, "r2SCAN+rVV10": -0.06}, "agreement_on_that_change": "The methods disagree on the sign. The methods span 0.18 eV, or 277% of their mean size.", "change_in_the_relaxed_work_percent": {"r2SCAN": -0.4, "PBEsol": 0.7, "RPBE": 2.5, "r2SCAN+rVV10": -0.8}, "change_in_the_rigid_work_eV_per_guest": {"r2SCAN": 0.14, "PBEsol": 0.21, "RPBE": 0.24, "r2SCAN+rVV10": 0.13}, "change_in_the_peak_traction_percent": {"r2SCAN": -1.9, "PBEsol": -1.5, "RPBE": -0.9, "r2SCAN+rVV10": -2.0}, "agreement_on_the_traction's_change": "A method is within 1.5 percentage points of zero, so the sign is unsure. The methods span 1.1 percentage points, or 70% of their mean size.", "relaxed_work_of_separation_J_per_m2": {"with_guests": {"r2SCAN": 2.95, "PBEsol": 3.0, "RPBE": 2.1, "r2SCAN+rVV10": 3.55}, "clean": {"r2SCAN": 2.96, "PBEsol": 2.98, "RPBE": 2.04, "r2SCAN+rVV10": 3.58}}, "peak_traction_GPa": {"with_guests": {"r2SCAN": 31.4, "PBEsol": 33.0, "RPBE": 26.7, "r2SCAN+rVV10": 33.3}, "clean": {"r2SCAN": 32.0, "PBEsol": 33.5, "RPBE": 26.9, "r2SCAN+rVV10": 34.0}}, "cut": {"bonds_broken_in_the_cell": "8 Ti–N of 2.12 Å", "outermost_atoms": "4 Ti + 4 N on both faces", "gap_between_its_atomic_planes_ang": 2.12}, "perfect_crystal_r2SCAN": {"space_group": "Fm-3m (225)", "conventional_cell_to_which_the_indices_refer": {"a_ang": 4.231}, "atoms": [{"element": "Ti", "neighbours_ang": "6 N at 2.116", "bader_charge_e": 1.83}, {"element": "N", "neighbours_ang": "6 Ti at 2.116", "bader_charge_e": -1.83}]}, "guest_in_the_crystal_r2SCAN": {"distance_from_the_cut's_middle_ang": 1.07, "neighbours_ang": "4 Ti at 2.119, 2 Ti at 2.134", "bader_charge_e": -1.74, "expansion_along_the_normal_on_the_coarser_mesh_ang": 0.07, "that_on_the_finer_mesh_estimated_from_its_remaining_stress_ang": 0.04, "starts_on_the_coarser_mesh": [{"start": "one of the search's", "ended": "as the one given"}], "structure": {"cell_ang": [[5.984, 0.0, 0.0], [0.0, 5.984, 0.0], [0.0, 0.0, 12.769]], "atoms_ang": ["Ti 2.992 2.992 1.071", "N -1.503 1.489 1.076", "Ti 4.488 4.488 3.200", "N 0.000 2.992 3.206", "Ti 5.984 5.984 5.320", "N 1.496 4.488 5.320", "Ti 7.480 7.480 7.441", "N 2.992 5.984 7.447", "Ti 8.976 8.976 9.569", "N 4.482 7.474 9.565", "Ti 10.470 10.475 11.705", "Ti 2.992 5.984 1.064", "N -1.503 4.495 1.076", "Ti 4.488 7.480 3.200", "N 0.000 5.984 3.194", "Ti 5.984 8.976 5.320", "N 1.496 7.481 5.320", "Ti 7.480 10.473 7.441", "N 2.992 8.976 7.446", "Ti 8.976 11.968 9.576", "N 4.482 10.479 9.565", "Ti 10.470 13.462 11.705", "N 5.984 11.968 11.705", "Ti 5.984 2.992 1.070", "N 1.503 1.489 1.076", "Ti 7.480 4.488 3.200", "N 2.992 2.992 3.194", "Ti 8.976 5.984 5.320", "N 4.489 4.488 5.320", "Ti 10.472 7.480 7.441", "N 5.984 5.984 7.446", "Ti 11.968 8.976 9.571", "N 7.487 7.474 9.565", "Ti 13.467 10.475 11.705", "N 8.976 8.976 11.705", "Ti 5.984 5.984 1.071", "N 1.503 4.495 1.076", "Ti 7.480 7.480 3.200", "N 2.992 5.984 3.193", "Ti 8.976 8.976 5.320", "N 4.489 7.481 5.320", "Ti 10.472 10.473 7.441", "N 5.984 8.976 7.434", "Ti 11.968 11.968 9.569", "N 7.487 10.479 9.565", "Ti 13.467 13.462 11.705", "N 8.976 11.968 11.705", "B 5.984 8.976 11.705"]}}, "guest_on_a_face_r2SCAN": {"face": "upper", "height_over_the_host's_outermost_atom_ang": 0.16, "neighbours_ang": "4 Ti at 2.166, 1 Ti at 2.365", "bader_charge_e": -1.64, "work_function_eV": {"upper_face": 3.43, "lower_face": 2.75}, "starts_on_the_coarser_mesh": [{"start": "one of the search's", "ended": "as the one given"}], "structure": {"cell_ang": [[5.984, 0.0, 0.0], [0.0, 5.984, 0.0], [0.0, 0.0, 23.1]], "atoms_ang": ["Ti 2.993 2.991 6.372", "N -1.495 1.495 6.205", "Ti 4.489 4.487 8.378", "N 0.001 2.991 8.365", "Ti 5.985 5.984 10.481", "N 1.497 4.487 10.481", "Ti 7.481 7.480 12.597", "N 2.993 5.984 12.597", "Ti 8.977 8.976 14.691", "N 4.487 7.478 14.732", "Ti 10.456 10.489 16.730", "Ti 2.993 5.984 6.374", "N -1.495 4.487 6.205", "Ti 4.489 7.480 8.378", "N 0.001 5.984 8.359", "Ti 5.985 8.976 10.481", "N 1.497 7.480 10.481", "Ti 7.481 10.472 12.597", "N 2.993 8.976 12.597", "Ti 8.977 11.968 14.674", "N 4.487 10.473 14.732", "Ti 10.456 13.446 16.730", "N 5.985 11.968 16.814", "Ti 5.985 2.991 6.374", "N 1.497 1.495 6.205", "Ti 7.481 4.487 8.378", "N 2.993 2.991 8.359", "Ti 8.977 5.984 10.481", "N 4.489 4.487 10.481", "Ti 10.473 7.480 12.597", "N 5.985 5.984 12.597", "Ti 11.969 8.976 14.695", "N 7.483 7.478 14.732", "Ti 13.483 10.489 16.730", "N 8.977 8.976 16.814", "Ti 5.985 5.984 6.372", "N 1.497 4.487 6.205", "Ti 7.481 7.480 8.378", "N 2.993 5.984 8.363", "Ti 8.977 8.976 10.481", "N 4.489 7.480 10.481", "Ti 10.473 10.472 12.597", "N 5.985 8.976 12.597", "Ti 11.969 11.968 14.691", "N 7.483 10.473 14.732", "Ti 13.483 13.446 16.730", "N 8.977 11.968 16.900", "B 5.985 8.976 17.060"]}}, "clean_slab_r2SCAN": {"work_function_eV": 2.76, "largest_move_from_the_crystal's_sites_ang": 0.13}, "rigid_opening_with_guests_r2SCAN": {"columns": ["opening_ang", "energy_J_per_m2", "traction_GPa"], "rows": ["0 | 0.0 | 0.66", "0.25 | 0.46 | 28.8", "0.39 | 0.888 | 31.4", "0.45 | 1.077 | 31.2", "0.65 | 1.672 | 27.4", "0.9 | 2.28 | 20.1", "1.4 | 2.997 | 9.13", "2.2 | 3.422 | 2.81", "apart | 3.705 | –"]}, "rigid_opening_clean_r2SCAN": {"columns": ["opening_ang", "energy_J_per_m2", "traction_GPa"], "rows": ["0 | 0.0 | -0.44", "0.25 | 0.461 | 29.4", "0.38 | 0.867 | 32.0", "0.45 | 1.091 | 31.7", "0.65 | 1.693 | 27.5", "0.9 | 2.293 | 19.7", "1.4 | 2.967 | 8.1", "2.2 | 3.341 | 2.48", "apart | 3.642 | –"]}, "run_times": ["r²SCAN relaxation of the crystal, in VASP (2 atoms): 165 s on 16 vCPUs (AMD EPYC).", "a search of cuts and their faces on the learned potential PET-MAD (12 atoms): 107 s on 16 vCPUs (AMD EPYC).", "r²SCAN relaxation of a slab, in VASP (12 atoms): 545 s on 16 vCPUs (AMD EPYC).", "r²SCAN trial of moments, in VASP (12 atoms): 229 s on 16 vCPUs (AMD EPYC).", "r²SCAN relaxation of a slab, from a shake, in VASP (12 atoms): 554 s on 16 vCPUs (AMD EPYC).", "a search of faces in a wider cell on the learned potential PET-MAD (48 atoms): 321 s on 16 vCPUs (Intel Xeon).", "r²SCAN relaxation of a slab, in VASP, 2 runs (48 atoms): 872 to 1,699 s each on 32 vCPUs (AMD EPYC, Intel Xeon).", "r²SCAN trial of moments, in VASP (48 atoms): 2,913 s on 32 vCPUs (Intel Xeon).", "r²SCAN relaxation of a slab, from a shake, in VASP (48 atoms): 5,704 s on 32 vCPUs (AMD EPYC).", "a search of a guest's sites on the learned potential PET-MAD (48 atoms): 64 s on 16 vCPUs (Intel Xeon).", "r²SCAN single point of the closed cell, in VASP, 3 runs (48 atoms): 550 to 1,083 s each on 32 vCPUs (AMD EPYC, Intel Xeon).", "r²SCAN single point of a slab, in VASP, 4 runs (48 atoms): 1,246 to 4,148 s each on 32 vCPUs (AMD EPYC, Intel Xeon).", "r²SCAN single point of a partly opened cut, in VASP, 14 runs (48 atoms): 762 to 1,532 s each on 32 vCPUs (AMD EPYC, Intel Xeon).", "PBEsol relaxation of the crystal, in VASP (2 atoms): 27 s on 16 vCPUs (AMD EPYC).", "PBEsol single point of the closed cell, in VASP, 2 runs (48 atoms): 704 s each on 32 vCPUs (AMD EPYC).", "PBEsol single point of a slab, in VASP, 4 runs (48 atoms): 642 to 820 s each on 32 vCPUs (AMD EPYC).", "PBEsol single point of a partly opened cut, in VASP, 2 runs (48 atoms): 617 to 789 s each on 32 vCPUs (AMD EPYC, Intel Xeon).", "RPBE relaxation of the crystal, in VASP (2 atoms): 20 s on 16 vCPUs (AMD EPYC).", "RPBE single point of the closed cell, in VASP, 2 runs (48 atoms): 833 to 997 s each on 32 vCPUs (AMD EPYC).", "RPBE single point of a slab, in VASP, 4 runs (48 atoms): 767 to 1,201 s each on 32 vCPUs (AMD EPYC).", "RPBE single point of a partly opened cut, in VASP, 2 runs (48 atoms): 990 to 1,091 s each on 32 vCPUs (AMD EPYC).", "r²SCAN+rVV10 single point of the closed cell, in VASP, 2 runs (48 atoms): 923 to 1,015 s each on 32 vCPUs (AMD EPYC, Intel Xeon).", "r²SCAN+rVV10 single point of a slab, in VASP, 4 runs (48 atoms): 1,050 to 2,118 s each on 32 vCPUs (AMD EPYC).", "r²SCAN+rVV10 single point of a partly opened cut, in VASP, 2 runs (48 atoms): 918 to 1,867 s each on 32 vCPUs (AMD EPYC, Intel Xeon).", "r²SCAN relaxation of the crystal with its guest, in VASP (48 atoms): 2,739 s on 32 vCPUs (AMD EPYC)."]}